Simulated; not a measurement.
{"formula": "LaMoB3", "space_group": "P2_1/m", "property": "plasma frequency and Fermi velocity", "method": {"name": "r²SCAN", "program": "The DFT code and BoltzTraP2 26.3.1", "known_error": "In our tests on 28 metals, its plasma frequencies missed the measured ones by 13% in the median and were mostly too high, most of all in the magnets Fe and FeSn, at 1.7 and 2.6 times the measured."}, "notes": ["BoltzTraP2 interpolated the bands from 3321 irreducible k-points. The sums over the Fermi surface are at 300 K, without spin–orbit coupling. The plasma frequency is Drude's, unscreened. All electrons are taken to have one mean free path λ, which isn't calculated. Correlations that make electrons heavier are left out."], "values": {"plasma_frequency_eV": 3.18, "rms_fermi_velocity_1e5_m_per_s": 3.7, "resistivity_times_mean_free_path_1e-16_ohm_m2": 19.5, "lowest_plasma_frequency_eV": 2.49, "highest_plasma_frequency_eV": 3.56, "resistivity_times_mean_free_path_along_best_axis_1e-16_ohm_m2": 16.4, "resistivity_times_mean_free_path_along_worst_axis_1e-16_ohm_m2": 31.2}, "structure": {"cell": {"a": 5.671, "b": 3.175, "c": 7.051, "beta": 105.76}, "sites": [["La", "2e", 0.1507, 0.25, 0.1931], ["Mo", "2e", 0.3216, 0.25, 0.7091], ["B", "2e", 0.5633, 0.25, 0.0321], ["B", "2e", 0.5872, 0.25, 0.506], ["B", "2e", 0.9185, 0.25, 0.5056]], "relaxed_in": "r²SCAN", "starting_structure": "a guess, made by putting other elements into another crystal's structure, and relaxing or resizing it with learned potentials"}, "ground_state": {"method": "r²SCAN", "program": "dft", "energy_above_hull_meV_per_atom": 73, "magnetic_order": "none"}, "notes_on_the_results": {"notes": ["The plasma frequency is 3.56 eV along b, 3.37 at 21° from the normal to the bc plane and 2.49 at 11° from [10−1], with a root mean square of 3.18. On their own k-mesh, these sums have 0.34 states per eV and atom at the Fermi level.", "The resistivity times λ is 16.4 × 10⁻¹⁶ Ω m² at 19° from the normal to the bc plane, 16.5 along b and 31.2 at 19° from c, with a harmonic mean of 19.5."]}, "run_times": {"this_property": ["r²SCAN single point with band energies, 8 runs (10 atoms, 360 k-points): from 6 s (bands at 171 k-points) to 20 s (bands at 1,661 k-points) on 16 vCPUs (AMD EPYC), summing to 1.7 min.", "BoltzTraP2, band interpolation and Boltzmann transport, 3 runs (10 atoms, 4 bands): from 4 s (171 irreducible k-points) to 6 s (1,199 irreducible k-points) on 4 vCPUs (AMD EPYC), summing to 14 s.", "BoltzTraP2, band interpolation and Boltzmann transport (10 atoms, 4 bands, 3,321 irreducible k-points): 33 s on 32 vCPUs (AMD EPYC).", "Together these used 45 vCPU-minutes."]}}